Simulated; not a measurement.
{"series": "Wet etching of Si(SiH₃)₃–F, with 6 further water molecules", "what_changes": "the etchant", "about": "These values are gathered from the members' own records, and the series may have further members that aren't given here. A pair of members is compared in the methods that have both. The methods disagree on it if two put it in opposite orders, each by more than any stated margin, and it's otherwise too close to tell if one is within that margin. Signs are counted likewise. A percentage is null where the mean size is within the margin. Agreement between methods doesn't show that they're right.", "quantities": [{"quantity": "the free-energy barrier at 25 °C, in kJ/mol, as the largest rise from the separate reactants, their complex or an intermediate", "methods_and_checks": ["Each cluster is a free molecule, whose name gives the bond that breaks after a dash, or as atoms 1 and 2 of its SMILES, and one step's rate isn't a film's etch rate. The functionals' values are def2-TZVPD single points by PySCF 2.15.1, in SMD water unless another continuum is named, on B3LYP-D4's structures, which a learned potential proposed, and with B3LYP-D4's vibrations. Any CCSD(T) is Psi4 1.11's DLPNO, with MP2's correction to the basis limit and ωB97M-V's solvation. The separate reactants are the cluster alone, and the etchant with its waters, each at 1 mol/L but for water, which is pure. Every method's barrier is along the path whose top is the lowest found by ωB97M-V, though it may start from a minimum beside that path, and every method's highest free energy is on that same path, which needn't be the lowest by the other methods. These calculations missed their check against measurements. ωB97M-V's barriers are 13 kJ/mol (17%) off on average for molecules in water, and order 49 of 53 clearly different pairs rightly, but its differences are about as far off as the measured ones are large. Against films' etch rates it's 27 kJ/mol (30%) off for Si, Ge and their compounds, and 44 (54%) too low for metals' oxides. It orders only 24 of 35 clear pairs of films rightly, and wrongly makes nitride faster than silica in dilute HF, and Ge slower than Si in H₂O₂.", {"for": ["OH⁻", "H₃O⁺ (hydrolysis)"], "about": "Water's own path also runs in such a bath, so a barrier above water's doesn't mean that this etchant slows the step."}, {"for": ["H₃O⁺ (hydrolysis)"], "about": "H₃O⁺ has to stay beside the bond, and one of its own few waters attacks, so its barrier is probably higher than in a bath. "}], "members": [{"member": "water", "note": "Associative. Its record lists a doubt.", "ωB97M-V": 57.2, "PBE0-D3(BJ)": 55.0, "r²SCAN-D4": 51.9, "LC-ωPBE-D3(BJ)": 58.0}, {"member": "OH⁻", "note": "Associative.", "ωB97M-V": 14.6, "PBE0-D3(BJ)": 20.7, "r²SCAN-D4": 15.4, "LC-ωPBE-D3(BJ)": 17.8, "ωB97M-V in C-PCM": 18.2}, {"member": "H₃O⁺ (hydrolysis)", "note": "Direct.", "PBE0-D3(BJ)": 64.3, "r²SCAN-D4": 60.8, "LC-ωPBE-D3(BJ)": 59.9, "ωB97M-V in C-PCM": 80.1}]}, {"quantity": "the path's highest free energy above the separate reactants at 25 °C, in kJ/mol", "methods_and_checks": ["Each cluster is a free molecule, whose name gives the bond that breaks after a dash, or as atoms 1 and 2 of its SMILES, and one step's rate isn't a film's etch rate. The functionals' values are def2-TZVPD single points by PySCF 2.15.1, in SMD water unless another continuum is named, on B3LYP-D4's structures, which a learned potential proposed, and with B3LYP-D4's vibrations. Any CCSD(T) is Psi4 1.11's DLPNO, with MP2's correction to the basis limit and ωB97M-V's solvation. The separate reactants are the cluster alone, and the etchant with its waters, each at 1 mol/L but for water, which is pure. Every method's barrier is along the path whose top is the lowest found by ωB97M-V, though it may start from a minimum beside that path, and every method's highest free energy is on that same path, which needn't be the lowest by the other methods. These calculations missed their check against measurements. ωB97M-V's barriers are 13 kJ/mol (17%) off on average for molecules in water, and order 49 of 53 clearly different pairs rightly, but its differences are about as far off as the measured ones are large. Against films' etch rates it's 27 kJ/mol (30%) off for Si, Ge and their compounds, and 44 (54%) too low for metals' oxides. It orders only 24 of 35 clear pairs of films rightly, and wrongly makes nitride faster than silica in dilute HF, and Ge slower than Si in H₂O₂.", {"for": ["OH⁻", "H₃O⁺ (hydrolysis)"], "about": "Water's own path also runs in such a bath, so a barrier above water's doesn't mean that this etchant slows the step."}, {"for": ["H₃O⁺ (hydrolysis)"], "about": "H₃O⁺ has to stay beside the bond, and one of its own few waters attacks, so its barrier is probably higher than in a bath. "}], "members": [{"member": "water", "ωB97M-V": 57.2, "PBE0-D3(BJ)": 55.0, "r²SCAN-D4": 51.9, "LC-ωPBE-D3(BJ)": 58.0}, {"member": "OH⁻", "ωB97M-V": 14.6, "PBE0-D3(BJ)": 20.7, "r²SCAN-D4": 15.4, "LC-ωPBE-D3(BJ)": 17.8, "ωB97M-V in C-PCM": 18.2}, {"member": "H₃O⁺ (hydrolysis)", "PBE0-D3(BJ)": 64.3, "r²SCAN-D4": 60.8, "LC-ωPBE-D3(BJ)": 59.9, "ωB97M-V in C-PCM": 80.1}]}]}